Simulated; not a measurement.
{"formula": "Ba2PtSn3", "space_group": "Fmmm", "property": "Bader charges", "method": {"name": "r²SCAN, with Bader's analysis of the density", "program": "our DFT code", "known_error": "In our tests on over 100 crystals, our DFT code's and VASP's mean charges of an element differed by 0.01 e in the median, and by about 0.3 e at most, in perchlorates, where our DFT code's match a calculation with all the electrons."}, "notes": ["A Bader charge is not an oxidation state: in a salt it's usually smaller, and in an alloy it also counts how the atoms share the space.", "Our own script averages the atoms' charges, and gives any maximum of the density on a bond between two like atoms of a non-metal or metalloid to those atoms.", "Electrons between the atoms, as in an electride, count as an atom's unless the density has a maximum there.", "The values leave out spin–orbit coupling."], "values": {"mean_charges_e": {"Ba": 1.31, "Pt": -1.29, "Sn": -0.45}, "mean_basin_volumes_Å3": {"Ba": 29.7, "Pt": 34.3, "Sn": 35.0}}, "structure": {"cell": {"a": 9.491, "b": 10.184, "c": 16.447}, "sites": [["Ba", "8f", 0.25, 0.25, 0.25], ["Ba", "8h", 0, 0.2475, 0], ["Pt", "8i", 0, 0, 0.1668], ["Sn", "8i", 0, 0, 0.3256], ["Sn", "16n", 0.239, 0, 0.0873]], "relaxed_in": "r²SCAN", "starting_structure": "a guess, made by putting other elements into a known structure and scaling its cell"}, "ground_state": {"method": "r²SCAN", "program": "our DFT code", "energy_above_hull_meV_per_atom": 28, "magnetic_order": "none"}, "run_times": {"this_property": ["Our DFT code, r²SCAN single point with Bader charges (12 atoms, 243 k-points): 8 s on 16 vCPUs (AMD EPYC)."]}}